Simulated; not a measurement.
{"formula": "FrTlCl3", "space_group": "R-3", "property": "effective masses", "method": {"name": "r²SCAN+rVV10 without spin–orbit coupling or phonons, as the bare bands' conductivity masses, averaged over each edge's carriers at 300 K", "program": "The DFT code and BoltzTraP2 26.3.1", "known_error": "In our tests against HSE06 with spin–orbit coupling, r²SCAN's mean masses were 8% off for the electrons of 12 semiconductors and 13% off for the holes of nine, which were mostly too light."}, "notes": ["A carrier's mass is the harmonic mean over directions.", "The distance to the next band is the least at one k-point, among the states within 0.1 eV of the edge.", "Spin–orbit coupling on its heavy atoms can change the masses markedly.", "Coordinates of k are in the reciprocal axes of the conventional cell.", "The remaining notes are on the crystal's structure and ground state.", "Nearly all the compounds of Fr from which the hull is built are copies of like elements' compounds, so a missing competing phase is likelier than usual.", "The gap of a halide in r²SCAN+rVV10 is typically 25 to 35% too narrow, by our tests."], "structure": {"cell": {"a": 7.874, "c": 19.019}, "sites": [["Fr", "6c", 0, 0, 0.25], ["Tl", "3a", 0, 0, 0], ["Tl", "3b", 0, 0, 0.5], ["Cl", "18f", 0.0228, 0.4871, 0.7454]], "relaxed_in": "r²SCAN+rVV10", "starting_structure": "a guess, made by putting other elements into another crystal's structure, with its cell estimated from like compounds, by learned potentials and a fit to DFT's volumes"}, "values": {"electron_mass_mₑ": 0.33, "electron_masses_by_direction_mₑ": {"in the ab plane": 0.3, "along c": 0.41}, "electron_density_of_states_mass_mₑ": 0.75, "effective_density_of_conduction_states_at_300_K_per_cm3": 1.6e+19, "conduction_bottom_at": "zone-boundary point k = (0.5, 0, 0.5)", "distance_to_the_next_conduction_band_eV": 4.12, "hole_mass_mₑ": 0.64, "hole_masses_by_direction_mₑ": {"in the ab plane": 0.63, "along c": 0.66}, "hole_density_of_states_mass_mₑ": 3.5, "effective_density_of_valence_states_at_300_K_per_cm3": 1.6e+20, "valence_top_at": "zone-boundary point k = (0, 0.5, 1)", "distance_to_the_next_valence_band_eV": 1.46}, "ground_state": {"method": "r²SCAN+rVV10", "program": "dft", "energy_above_hull_meV_per_atom": 5, "magnetic_order": "none"}, "run_times": {"this_property": ["r²SCAN+rVV10 single point with band energies (10 atoms, 3×3×3 k-mesh, bands at 30 k-points): 24 s on 4 vCPUs (Intel Xeon).", "r²SCAN+rVV10 single point with band energies, 5 runs (10 atoms, 3×3×3 k-mesh): from 24 s (bands at 264 k-points) to 56 s (bands at 320 k-points) on 16 vCPUs, summing to 2.9 min.", "BoltzTraP2, band interpolation and Boltzmann transport (10 atoms, 2 bands, 723 irreducible k-points): 20 s on 4 vCPUs (AMD EPYC).", "Together these used 49 vCPU-minutes."]}}